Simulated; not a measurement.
{"formula": "V2Al5", "space_group": "P4/mbm", "property": "orbital make-up of the electronic states", "method": {"name": "r²SCAN, with Löwdin's projections of the states", "program": "our DFT code", "known_error": "In our tests on 61 crystals, our DFT code and VASP agreed within 0.05 eV on a centre and 1 point on a share nine times in ten, but another choice of orbitals often changes a share by 10 to 60% of itself, and typically moves a centre by 0.1 eV, or by 0.3 for an early metal's d and 0.7 for a metal's p."}, "notes": ["Our DFT code projects the states on free atoms' orbitals, made orthogonal by Löwdin's method, and our own script averages over energy, so counts and shares are approximate.", "A shell's centre is the mean energy of the middle 80% of its filled states, over all its element's atoms, and its marks are the means around their 10% and 90% points. Its count includes its share of the bonds, so a formally empty shell has one too.", "Energies are from the Fermi level, and states are counted down to −17 eV. A shell may have gaps between its marks, so its centre is a mean and needn't be a level. Weight in a distant band can pull a mark far out, and the centre too.", "Densities of states are of both spins, and are converged to about 5%, except beside narrow peaks and in dips. Those at the Fermi level are averaged over about 0.1 eV, so beside a steep edge they take in its tail.", "The rest of the states lies in shells that aren't named, such as most elements' outer s, or in no orbital, as between the atoms. Most metals' empty p shells aren't projected on, so their neighbours' counts and shares take in part of that weight.", "The remaining notes are on the crystal's structure and ground state.", "r²SCAN can give a metal moments that are too large, or that the real one lacks, and can choose the wrong order."], "values": {"filled_shells": {"V 3d": {"electrons_per_atom": 4.0, "centre_eV": -1.8, "lower_mark_eV": -4.0, "upper_mark_eV": -0.6}, "Al 3p": {"electrons_per_atom": 2.2, "centre_eV": -3.47, "lower_mark_eV": -7.5, "upper_mark_eV": -0.9}}, "states_at_the_fermi_level_per_eV_per_atom": 0.3, "mean_states_per_eV_per_atom_in_ranges_from_the_fermi_level": {"−1.5 to 0 eV": 0.6, "−0.3 to 0 eV": 0.48, "0 to 0.3 eV": 0.28, "0 to 1.5 eV": 0.53}, "shares_at_the_fermi_level_percent": {"V 3d": 50, "Al 3p": 41, "the rest": 9}, "states_at_the_fermi_level_per_eV_per_atom_of_its_element": {"V 3d": 0.52, "Al 3p": 0.17}}, "structure": {"cell": {"a": 9.059, "c": 2.735}, "sites": [["V", "4g", 0.1792, 0.6792, 0], ["Al", "2c", 0, 0.5, 0.5], ["Al", "8j", 0.0603, 0.2041, 0.5]], "relaxed_in": "r²SCAN", "starting_structure": "a guess, made by putting other elements into another crystal's structure, and relaxing or resizing it with learned potentials"}, "ground_state": {"method": "r²SCAN", "program": "our DFT code", "energy_above_hull_meV_per_atom": 78, "magnetic_order": "antiferromagnetic"}, "notes_on_the_results": {"notes": ["Within 1.5 eV of the Fermi level the density of states, per eV and atom and averaged over about 0.1 eV, is highest (1.23) at −1.25 eV. It stays above half of that from −2.68 to −0.98 eV, which reaches beyond those 1.5 eV. Within 1.5 eV of the Fermi level it is lowest (0.20) at +0.45 eV."]}, "run_times": {"this_property": ["Our DFT code, r²SCAN single point with density of states (28 atoms, 112 k-points, 768-point k-mesh for the density of states, spin-polarised): 69 s on 16 vCPUs (AMD EPYC)."]}}